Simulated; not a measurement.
{"formula": "BaSrP2O7", "space_group": "Pnma", "property": "Bader charges", "method": {"name": "r²SCAN, with Bader's analysis of the density", "program": "our DFT code", "known_error": "In our tests on over 100 crystals, our DFT code's and VASP's mean charges of an element differed by 0.01 e in the median, and by about 0.3 e at most, in perchlorates, where our DFT code's match a calculation with all the electrons."}, "notes": ["A Bader charge is not an oxidation state: in a salt it's usually smaller, and in an alloy it also counts how the atoms share the space.", "Our own script averages the atoms' charges, and gives any maximum of the density on a bond between two like atoms of a non-metal or metalloid to those atoms.", "The remaining notes are on the crystal's structure and ground state.", "The gap in r²SCAN is typically 20 to 30% too narrow, by our tests."], "values": {"mean_charges_e": {"Ba": 1.7, "Sr": 1.7, "P": 3.86, "O": -1.59}, "mean_basin_volumes_Å3": {"Ba": 23.9, "Sr": 17.1, "P": 2.9, "O": 16.7}}, "structure": {"cell": {"a": 9.104, "b": 5.592, "c": 13.399}, "sites": [["Ba", "4c", 0.1571, 0.25, 0.2406], ["Sr", "4c", 0.1321, 0.25, 0.9115], ["P", "4c", 0.044, 0.25, 0.6787], ["P", "4c", 0.2884, 0.25, 0.5333], ["O", "4c", 0.1204, 0.25, 0.5699], ["O", "4c", 0.2826, 0.25, 0.4203], ["O", "4c", 0.3806, 0.25, 0.8419], ["O", "8d", 0.0932, 0.0275, 0.7353], ["O", "8d", 0.1354, 0.5254, 0.0724]], "relaxed_in": "r²SCAN", "starting_structure": "a guess, made by putting other elements into another crystal's structure, and relaxing or resizing it with learned potentials"}, "ground_state": {"method": "r²SCAN", "program": "our DFT code", "energy_above_hull_meV_per_atom": 0, "magnetic_order": "none"}, "notes_on_the_results": {"notes": ["The basins leave out 4% of the cell, where the density is under 0.001 electrons per bohr³."]}, "run_times": {"this_property": ["Our DFT code, r²SCAN single point with Bader charges (44 atoms, 60 k-points): 38 s on 16 vCPUs (AMD EPYC)."]}}